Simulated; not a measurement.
{"formula": "Ba2SrPoO6", "space_group": "R-3", "property": "band gap", "method": {"name": "HSE06, without phonons or spin–orbit coupling, but for the values that name the coupling", "program": "dft", "known_error": "In our tests on 150 semiconductors to which it gave 1 to 4 eV, HSE06 missed the measured gap by 0.3 eV on average, and was up to about 1 eV too narrow in ionic ones."}, "notes": ["The change that spin–orbit coupling makes to the gap is from HSE06 made self-consistent with it.", "Coordinates of k are in the reciprocal axes of the conventional cell.", "The remaining notes are on the crystal's structure and ground state.", "Nearly all the compounds of Po from which the hull is built are copies of like elements' compounds, so a missing competing phase is likelier than usual."], "structure": {"cell": {"a": 6.255, "c": 14.948}, "sites": [["Ba", "6c", 0, 0, 0.2532], ["Sr", "3a", 0, 0, 0], ["Po", "3b", 0, 0, 0.5], ["O", "18f", 0.0342, 0.4507, 0.2455]], "relaxed_in": "r²SCAN", "starting_structure": "a guess, made by putting other elements into another crystal's structure, with its cell estimated from like compounds, by learned potentials and a fit to DFT's volumes"}, "values": {"band_gap_eV": 3.48, "gap_type": "indirect", "valence_top_at": "zone-boundary point k = (0.5, 0, 0.5)", "conduction_bottom_at": "Γ", "least_direct_gap_eV": 3.72, "least_direct_gap_at": "zone-boundary point k = (0, 0.5, 1)", "band_gap_with_spin_orbit_eV": 3.52, "least_direct_gap_with_spin_orbit_eV": 3.77}, "ground_state": {"method": "r²SCAN", "program": "dft", "energy_above_hull_meV_per_atom": 0, "band_gap_eV": 2.46, "band_gap_with_spin_orbit_eV": 2.49, "magnetic_order": "none"}, "run_times": {"this_property": ["HSE06 single point with band energies, 2 runs (10 atoms): 6 s (3×3×3 k-mesh, bands at 2 k-points) and 14 s (4×4×4 k-mesh, bands at 1 k-point) on 16 vCPUs.", "HSE06+SOC single point with band energies (10 atoms, 3×3×3 k-mesh, bands at 2 k-points): 1.9 min on 16 vCPUs (AMD EPYC).", "Together these used 36 vCPU-minutes."]}}